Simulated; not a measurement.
{"series": "Thermal ALD on Al₃Ta(110) with Al(C2H5)3", "what_changes": "the metal's precursor", "about": "These values are gathered from the members' own records, and the series may have further members that aren't given here. A pair of members is compared in the methods that have both. The methods disagree on it if two put it in opposite orders, each by more than any stated margin, and it's otherwise too close to tell if one is within that margin. Signs are counted likewise. A percentage is null where the mean size is within the margin. Agreement between methods doesn't show that they're right.", "quantities": [{"quantity": "the lowest temperature at which the film grows, limited or not, in K", "methods_and_checks": ["Our own mean-field simulations of thermal ALD on one face of the film, every 25 °C from 50 to 650 °C, with rate constants from plane-wave DFT: rev-vdW-DF2's structures and vibrations, and each functional's single points. Doses are 10 Pa of the precursor for 2 s and 100 Pa of each co-reactant for 10 s. optB88-vdW is close kin to rev-vdW-DF2, and RPBE has no dispersion, which can give a molecule a false barrier to landing. The model has only the film's own surface and buries free carbon only where a quantity says so, so it can miss the decomposition that ends a real window. It assumes that by-products never return, so that an uphill cycle can run, that a dose of Si or B limits itself, and that just one layer of a compound film can react in a cycle, and mixes freely. It also assumes that H and a co-reactant's own species don't crowd the precursor's, though in DFT's layers they do. Many windows rest on that, so a note gives rev-vdW-DF2's value with shared crowding where it differs. Each cycle has its own list of steps, whose choice can change a carbon-bearing precursor's growth hundreds of times, and decide whether there is any. A full layer can jam, since a step's products need their whole size in it, which can give a false lack of growth. Growth can be very sensitive to those sizes: making one residue 7% smaller cut one cycle's a hundredfold, and giving fragments that differ only in H their own sizes, in place of one, moved some onsets by over 200 K, in several functionals alike. Growth counts as the film's where it's near its composition, the precursor doesn't go on depositing with its residues, and no one foreign solid stays favoured, with over one atom a nm² of its foreign elements on the face, through all the doses (in unlimited growth, the precursor's) of the last cycle, or of most of the last ones where they swing. One usually is after some dose, so a real film may be impure. Growth doesn't count as self-limited where a longer dose of the precursor, or of a co-reactant with Al or Zn, was found to raise the deposit steeply, to several layers. All four functionals put every checked deposition from a halide, a carbonyl or RuO4 too far uphill, by about half of its enthalpy's mean size, so a lack of growth, or etching, may be false even where they agree. This model missed our pass mark against published processes (70% of each outcome right, and temperatures within 50 K, better than guessing their median and 75% in order). So did an earlier version, whose cases guided its changes. It ran at its own doses, on flat faces, and is fitted to no case, but wasn't built blind to any. Growth counted, self-limited or not, at any temperature that the paper tried, unless one foreign solid stayed favoured. The figures are rev-vdW-DF2's. Its new cases are too few for a pass. Of 6 processes that grew the metal, it grew it in 3, but all of those are just old cases with one more dose. In 6 that grew an oxide or a nitride, it grew no metal, but nothing else either. For 7 precursors, its temperatures of decomposition were a mean 219 K from the published ones (42% of the absolute temperature; +162 K with its sign), or 120 K (23%; +40 K) if their carbon can become graphite, against 85 K for guessing their median. Many of the published ones are only upper bounds, and one is disputed. On the old cases, which are no test of the changes, it grew the metal in 19 of the 24 that did (RPBE in 4, and rev-vdW-DF2 in 2 if every adsorbate crowds every other), and wrongly in 3 of the 11 that didn't. It was off by 78 K (16%; +58 K) in 18 lowest reported temperatures of growth, against 47 K for guessing, and by 267 K (50%; +255 K) in 8 of decomposition, or 126 K (24%; +37 K) with graphite, against 86 K. Temperatures outside 50 to 650 °C count as those ends, and without graphite 9 of the 15 precursors didn't decompose below 650 °C. Most of the processes that grew the metal burn the ligands of Ru, Rh or Ir, and none confirms the model's growth from a chloride, or of a silicide or an aluminide. The model also missed our pass mark on published processes for Co, Cu, Ni, Pt, W and four nitrides, with no silicide or aluminide among them. They were listed beforehand, but the model was then changed after runs on closely related cycles, and a few weren't calculated. In rev-vdW-DF2 it grew the metal in 13 of 15 that did (7 if every adsorbate crowds every other, and 4 in RPBE), though two of those were only a Cu precursor's own decomposition. The count stayed at 13 until more of nitrogen's steps were added, which made it 14, but that came after these results had been seen, so the gain is no test. It grew the metal in just 2 of 12 more that had been set aside as poorer tests. It grew a conducting nitride in 2 of 10 that did, and only from 450 °C. Of 28 that gave an oxide, another nitride or nothing, it wrongly grew the conductor in 11 (4 with that crowding), and nothing in 14. With O₂ or O₃ as the only co-reactant, all 12 processes of Co, Cu, Ni and W really gave oxides, but it gave the metal in 7. It was off by a mean 122 K (23% of the absolute temperature; +89 K with its sign) in 11 lowest reported temperatures of growth, most of all on the nitrides, against 79 K for guessing their median. In 11 temperatures of decomposition, many only bounds and none on Cu or Ni, it was off by 264 K (51%; +264 K), or 135 K (26%; +84 K) with graphite, against 66 K. Those figures count as 650 °C the 2 that didn't grow below that, and the 7 that didn't decompose (1 with graphite)."], "members": [{"member": "Ta((CH3)3CN)(N(CH3)2)3", "note": "None up to 923 K in rev-vdW-DF2, r²SCAN+rVV10, optB88-vdW and RPBE. Any metal from the precursor by itself grows at this compound face's rates, though it would soon cover the face, so such growth may be false. The precursor's carbon has no sink in the model's main runs, so any that stays shuts the face, and limits the growth by assumption. A lack of deposition by the precursor alone, or a window's upper end, is therefore no sign that it's stable. In the other limit, if its carbon can also become graphite with no barrier, which may be too easy, the precursor alone first goes on depositing at 350 °C in rev-vdW-DF2. Only bare C atoms and chains become graphite, so any other fragments can jam the face, and delay that by over 100 K. Near or below the simulated amounts of N*, DFT's layers rebuild the face or react, so their saturation is unsure, and a real face may go on reacting."}, {"member": "Ta(CH3)3Cl2", "note": "None up to 923 K in rev-vdW-DF2, r²SCAN+rVV10, optB88-vdW and RPBE. How much of it would form wasn't calculated. Any metal from the precursor by itself grows at this compound face's rates, though it would soon cover the face, so such growth may be false. The precursor's carbon has no sink in the model's main runs, so any that stays shuts the face, and limits the growth by assumption. A lack of deposition by the precursor alone, or a window's upper end, is therefore no sign that it's stable. In the other limit, if its carbon can also become graphite with no barrier, which may be too easy, the precursor alone first goes on depositing at 350 °C in rev-vdW-DF2. Only bare C atoms and chains become graphite, so any other fragments can jam the face, and delay that by over 100 K. In rev-vdW-DF2 at 275 to 400 °C a dose converts or removes nearly all of the main solid in the one layer within reach, so with a deeper reach it might go on."}, {"member": "Ta(CH3O)5", "note": "None up to 923 K in rev-vdW-DF2, r²SCAN+rVV10, optB88-vdW and RPBE. How much of it would form wasn't calculated. The precursor's carbon has no sink in the model's main runs, so any that stays shuts the face, and limits the growth by assumption. A lack of deposition by the precursor alone, or a window's upper end, is therefore no sign that it's stable. In the other limit, if its carbon can also become graphite with no barrier, which may be too easy, the precursor alone still stops up to 650 °C in rev-vdW-DF2. Other residues, or fragments that don't reach bare C, can still shut the face, so that is no sign of stability either. Near or below the simulated amounts of O*, DFT's layers rebuild the face or react, so their saturation is unsure, and a real face may go on reacting."}, {"member": "Ta(N(CH3)2)5", "note": "None up to 923 K in rev-vdW-DF2, r²SCAN+rVV10, optB88-vdW and RPBE. Any metal from the precursor by itself grows at this compound face's rates, though it would soon cover the face, so such growth may be false. The precursor's carbon has no sink in the model's main runs, so any that stays shuts the face, and limits the growth by assumption. A lack of deposition by the precursor alone, or a window's upper end, is therefore no sign that it's stable. In the other limit, if its carbon can also become graphite with no barrier, which may be too easy, the precursor alone still stops up to 650 °C in rev-vdW-DF2. Other residues, or fragments that don't reach bare C, can still shut the face, so that is no sign of stability either."}, {"member": "TaBr5", "note": "None up to 923 K in r²SCAN+rVV10. TaBr4 leaves as fast as its vapour pressure in the model allows at 125 to 200 °C in rev-vdW-DF2; 125 to 175 °C in r²SCAN+rVV10; 175 to 250 °C in optB88-vdW. That rate is an upper bound, and the pressure can be several powers of ten off, so any etching, onset or end of growth there is unsure. In rev-vdW-DF2 at 200 to 400 °C a dose converts or removes nearly all of the main solid in the one layer within reach, so with a deeper reach it might go on. Near or below the simulated amounts of Br*, DFT's layers rebuild the face or react, so their saturation is unsure, and a real face may go on reacting.", "rev-vdW-DF2": 473.0, "optB88-vdW": 473.0, "RPBE": 848.0}, {"member": "TaCl5", "note": "None up to 923 K in RPBE. With shared crowding, 498 K. TaCl4 leaves as fast as its vapour pressure in the model allows at 125 °C in rev-vdW-DF2; 125 to 150 °C in r²SCAN+rVV10; 150 to 225 °C in optB88-vdW. That rate is an upper bound, and the pressure can be several powers of ten off, so any etching, onset or end of growth there is unsure. In rev-vdW-DF2 at 200 to 400 °C a dose converts or removes nearly all of the main solid in the one layer within reach, so with a deeper reach it might go on. Near or below the simulated amounts of Cl*, DFT's layers rebuild the face or react, so their saturation is unsure, and a real face may go on reacting.", "rev-vdW-DF2": 473.0, "r²SCAN+rVV10": 498.0, "optB88-vdW": 473.0}, {"member": "TaCp(CO)4", "note": "None up to 923 K in rev-vdW-DF2, r²SCAN+rVV10, optB88-vdW and RPBE. The precursor's carbon has no sink in the model's main runs, so any that stays shuts the face, and limits the growth by assumption. A lack of deposition by the precursor alone, or a window's upper end, is therefore no sign that it's stable. In the other limit, if its carbon can also become graphite with no barrier, which may be too easy, the precursor alone first goes on depositing at 550 °C in rev-vdW-DF2. Only bare C atoms and chains become graphite, so any other fragments can jam the face, and delay that by over 100 K."}, {"member": "TaF5", "note": "None up to 923 K in optB88-vdW. AlF or AlF3 or TaF4 leaves as fast as its vapour pressure in the model allows at 275 to 475 °C in rev-vdW-DF2; 300 and 425 to 625 °C in r²SCAN+rVV10; 250 to 375 and 425 to 525 °C in optB88-vdW. That rate is an upper bound, and the pressure can be several powers of ten off, so any etching, onset or end of growth there is unsure. At 275 to 300 °C in rev-vdW-DF2; 275 to 300 °C in optB88-vdW the cycles don't settle, but swing, and their mean is given. Such swings need the model's uniform layer, and may not be real. Whether the film grows up to 400 °C in rev-vdW-DF2 is reversed if a metal atom can join or leave the film with one halogen, as at a kink. In rev-vdW-DF2 at 350 to 400 °C a dose converts or removes nearly all of the main solid in the one layer within reach, so with a deeper reach it might go on.", "rev-vdW-DF2": 473.0, "r²SCAN+rVV10": 498.0, "RPBE": 873.0}, {"member": "TaI5", "note": "None up to 923 K in rev-vdW-DF2, r²SCAN+rVV10, optB88-vdW and RPBE. With shared crowding, 473 K. Any metal from the precursor by itself grows at this compound face's rates, though it would soon cover the face, so such growth may be false. AlI or TaI4 leaves as fast as its vapour pressure in the model allows at 150 to 225 °C in rev-vdW-DF2; 125 to 200 °C in r²SCAN+rVV10; 200 to 275 °C in optB88-vdW. That rate is an upper bound, and the pressure can be several powers of ten off, so any etching, onset or end of growth there is unsure. In rev-vdW-DF2 TaI5's dose is over 10,000 times its vapour pressure at 50 °C, so it would probably just condense there. The model doesn't let it, so any growth there may be false. Whether the film grows up to 400 °C in rev-vdW-DF2 is reversed if a metal atom can join or leave the film with one halogen, as at a kink. In rev-vdW-DF2 at 225 to 400 °C a dose converts or removes nearly all of the main solid in the one layer within reach, so with a deeper reach it might go on."}], "agreement": {"margin": 25.0, "all methods but RPBE": {"on_each_member's_sign": {"agree": 3, "disagree": 0}, "on_each_pair's_order": {"agree": 0, "disagree": 0, "too_close_to_tell": 2}}, "all methods": {"on_each_member's_sign": {"agree": 3, "disagree": 0}, "on_each_pair's_order": {"agree": 0, "disagree": 0, "too_close_to_tell": 3}}, "optB88-vdW against rev-vdW-DF2": {"on_each_member's_sign": {"agree": 2, "disagree": 0}, "on_each_pair's_order": {"agree": 0, "disagree": 0, "too_close_to_tell": 1}, "mean_difference": 0.0, "mean_absolute_difference_as_percent_of_the_mean_size": 0.0, "mean_absolute_difference_in_changes_between_members_as_percent_of_their_mean_size": null}, "r²SCAN+rVV10 against rev-vdW-DF2": {"on_each_member's_sign": {"agree": 2, "disagree": 0}, "on_each_pair's_order": {"agree": 0, "disagree": 0, "too_close_to_tell": 1}, "mean_difference": 25.0, "mean_absolute_difference_as_percent_of_the_mean_size": 5.3, "mean_absolute_difference_in_changes_between_members_as_percent_of_their_mean_size": null}, "RPBE against rev-vdW-DF2": {"on_each_member's_sign": {"agree": 2, "disagree": 0}, "on_each_pair's_order": {"agree": 0, "disagree": 0, "too_close_to_tell": 1}, "mean_difference": 388.0, "mean_absolute_difference_as_percent_of_the_mean_size": 81.9, "mean_absolute_difference_in_changes_between_members_as_percent_of_their_mean_size": null}}}, {"quantity": "the lowest temperature at which the precursor by itself goes on depositing its metal, or a carbide, nitride, oxide or phosphide of it, in K", "methods_and_checks": ["Our own mean-field simulations of thermal ALD on one face of the film, every 25 °C from 50 to 650 °C, with rate constants from plane-wave DFT: rev-vdW-DF2's structures and vibrations, and each functional's single points. Doses are 10 Pa of the precursor for 2 s and 100 Pa of each co-reactant for 10 s. optB88-vdW is close kin to rev-vdW-DF2, and RPBE has no dispersion, which can give a molecule a false barrier to landing. The model has only the film's own surface and buries free carbon only where a quantity says so, so it can miss the decomposition that ends a real window. It assumes that by-products never return, so that an uphill cycle can run, that a dose of Si or B limits itself, and that just one layer of a compound film can react in a cycle, and mixes freely. It also assumes that H and a co-reactant's own species don't crowd the precursor's, though in DFT's layers they do. Many windows rest on that, so a note gives rev-vdW-DF2's value with shared crowding where it differs. Each cycle has its own list of steps, whose choice can change a carbon-bearing precursor's growth hundreds of times, and decide whether there is any. A full layer can jam, since a step's products need their whole size in it, which can give a false lack of growth. Growth can be very sensitive to those sizes: making one residue 7% smaller cut one cycle's a hundredfold, and giving fragments that differ only in H their own sizes, in place of one, moved some onsets by over 200 K, in several functionals alike. Growth counts as the film's where it's near its composition, the precursor doesn't go on depositing with its residues, and no one foreign solid stays favoured, with over one atom a nm² of its foreign elements on the face, through all the doses (in unlimited growth, the precursor's) of the last cycle, or of most of the last ones where they swing. One usually is after some dose, so a real film may be impure. Growth doesn't count as self-limited where a longer dose of the precursor, or of a co-reactant with Al or Zn, was found to raise the deposit steeply, to several layers. All four functionals put every checked deposition from a halide, a carbonyl or RuO4 too far uphill, by about half of its enthalpy's mean size, so a lack of growth, or etching, may be false even where they agree. This model missed our pass mark against published processes (70% of each outcome right, and temperatures within 50 K, better than guessing their median and 75% in order). So did an earlier version, whose cases guided its changes. It ran at its own doses, on flat faces, and is fitted to no case, but wasn't built blind to any. Growth counted, self-limited or not, at any temperature that the paper tried, unless one foreign solid stayed favoured. The figures are rev-vdW-DF2's. Its new cases are too few for a pass. Of 6 processes that grew the metal, it grew it in 3, but all of those are just old cases with one more dose. In 6 that grew an oxide or a nitride, it grew no metal, but nothing else either. For 7 precursors, its temperatures of decomposition were a mean 219 K from the published ones (42% of the absolute temperature; +162 K with its sign), or 120 K (23%; +40 K) if their carbon can become graphite, against 85 K for guessing their median. Many of the published ones are only upper bounds, and one is disputed. On the old cases, which are no test of the changes, it grew the metal in 19 of the 24 that did (RPBE in 4, and rev-vdW-DF2 in 2 if every adsorbate crowds every other), and wrongly in 3 of the 11 that didn't. It was off by 78 K (16%; +58 K) in 18 lowest reported temperatures of growth, against 47 K for guessing, and by 267 K (50%; +255 K) in 8 of decomposition, or 126 K (24%; +37 K) with graphite, against 86 K. Temperatures outside 50 to 650 °C count as those ends, and without graphite 9 of the 15 precursors didn't decompose below 650 °C. Most of the processes that grew the metal burn the ligands of Ru, Rh or Ir, and none confirms the model's growth from a chloride, or of a silicide or an aluminide. The model also missed our pass mark on published processes for Co, Cu, Ni, Pt, W and four nitrides, with no silicide or aluminide among them. They were listed beforehand, but the model was then changed after runs on closely related cycles, and a few weren't calculated. In rev-vdW-DF2 it grew the metal in 13 of 15 that did (7 if every adsorbate crowds every other, and 4 in RPBE), though two of those were only a Cu precursor's own decomposition. The count stayed at 13 until more of nitrogen's steps were added, which made it 14, but that came after these results had been seen, so the gain is no test. It grew the metal in just 2 of 12 more that had been set aside as poorer tests. It grew a conducting nitride in 2 of 10 that did, and only from 450 °C. Of 28 that gave an oxide, another nitride or nothing, it wrongly grew the conductor in 11 (4 with that crowding), and nothing in 14. With O₂ or O₃ as the only co-reactant, all 12 processes of Co, Cu, Ni and W really gave oxides, but it gave the metal in 7. It was off by a mean 122 K (23% of the absolute temperature; +89 K with its sign) in 11 lowest reported temperatures of growth, most of all on the nitrides, against 79 K for guessing their median. In 11 temperatures of decomposition, many only bounds and none on Cu or Ni, it was off by 264 K (51%; +264 K), or 135 K (26%; +84 K) with graphite, against 66 K. Those figures count as 650 °C the 2 that didn't grow below that, and the 7 that didn't decompose (1 with graphite)."], "members": [{"member": "Ta((CH3)3CN)(N(CH3)2)3", "note": "No temperature can be given in RPBE. Any metal from the precursor by itself grows at this compound face's rates, though it would soon cover the face, so such growth may be false. The precursor's carbon has no sink in the model's main runs, so any that stays shuts the face, and limits the growth by assumption. A lack of deposition by the precursor alone, or a window's upper end, is therefore no sign that it's stable. In the other limit, if its carbon can also become graphite with no barrier, which may be too easy, the precursor alone first goes on depositing at 350 °C in rev-vdW-DF2. Only bare C atoms and chains become graphite, so any other fragments can jam the face, and delay that by over 100 K. Near or below the simulated amounts of N*, DFT's layers rebuild the face or react, so their saturation is unsure, and a real face may go on reacting.", "rev-vdW-DF2": 623.0, "r²SCAN+rVV10": 923.0, "optB88-vdW": 648.0}, {"member": "Ta(CH3)3Cl2", "note": "No temperature can be given in RPBE. With shared crowding, 648 K. Any metal from the precursor by itself grows at this compound face's rates, though it would soon cover the face, so such growth may be false. The precursor's carbon has no sink in the model's main runs, so any that stays shuts the face, and limits the growth by assumption. A lack of deposition by the precursor alone, or a window's upper end, is therefore no sign that it's stable. In the other limit, if its carbon can also become graphite with no barrier, which may be too easy, the precursor alone first goes on depositing at 350 °C in rev-vdW-DF2. Only bare C atoms and chains become graphite, so any other fragments can jam the face, and delay that by over 100 K.", "rev-vdW-DF2": 623.0, "r²SCAN+rVV10": 873.0, "optB88-vdW": 623.0}, {"member": "Ta(CH3O)5", "note": "No temperature can be given in rev-vdW-DF2, r²SCAN+rVV10, optB88-vdW and RPBE. The precursor's carbon has no sink in the model's main runs, so any that stays shuts the face, and limits the growth by assumption. A lack of deposition by the precursor alone, or a window's upper end, is therefore no sign that it's stable. In the other limit, if its carbon can also become graphite with no barrier, which may be too easy, the precursor alone still stops up to 650 °C in rev-vdW-DF2. Other residues, or fragments that don't reach bare C, can still shut the face, so that is no sign of stability either. Near or below the simulated amounts of O*, DFT's layers rebuild the face or react, so their saturation is unsure, and a real face may go on reacting."}, {"member": "Ta(N(CH3)2)5", "note": "No temperature can be given in rev-vdW-DF2, r²SCAN+rVV10 and RPBE. Any metal from the precursor by itself grows at this compound face's rates, though it would soon cover the face, so such growth may be false. The precursor's carbon has no sink in the model's main runs, so any that stays shuts the face, and limits the growth by assumption. A lack of deposition by the precursor alone, or a window's upper end, is therefore no sign that it's stable. In the other limit, if its carbon can also become graphite with no barrier, which may be too easy, the precursor alone still stops up to 650 °C in rev-vdW-DF2. Other residues, or fragments that don't reach bare C, can still shut the face, so that is no sign of stability either.", "optB88-vdW": 748.0}, {"member": "TaBr5", "note": "None up to 923 K in rev-vdW-DF2, r²SCAN+rVV10, optB88-vdW and RPBE. TaBr4 leaves as fast as its vapour pressure in the model allows at 125 °C in rev-vdW-DF2; 125 °C in r²SCAN+rVV10; 175 °C in optB88-vdW. That rate is an upper bound, and the pressure can be several powers of ten off, so any etching, onset or end of growth there is unsure. Near or below the simulated amounts of Br*, DFT's layers rebuild the face or react, so their saturation is unsure, and a real face may go on reacting."}, {"member": "TaCl5", "note": "None up to 923 K in rev-vdW-DF2, r²SCAN+rVV10, optB88-vdW and RPBE. TaCl4 leaves as fast as its vapour pressure in the model allows at 150 °C in optB88-vdW. That rate is an upper bound, and the pressure can be several powers of ten off, so any etching, onset or end of growth there is unsure. Near or below the simulated amounts of Cl*, DFT's layers rebuild the face or react, so their saturation is unsure, and a real face may go on reacting."}, {"member": "TaCp(CO)4", "note": "No temperature can be given in rev-vdW-DF2, r²SCAN+rVV10, optB88-vdW and RPBE. The precursor's carbon has no sink in the model's main runs, so any that stays shuts the face, and limits the growth by assumption. A lack of deposition by the precursor alone, or a window's upper end, is therefore no sign that it's stable. In the other limit, if its carbon can also become graphite with no barrier, which may be too easy, the precursor alone first goes on depositing at 550 °C in rev-vdW-DF2. Only bare C atoms and chains become graphite, so any other fragments can jam the face, and delay that by over 100 K."}, {"member": "TaF5", "note": "None up to 923 K in rev-vdW-DF2, r²SCAN+rVV10, optB88-vdW and RPBE. AlF or AlF3 leaves as fast as its vapour pressure in the model allows at 375 °C in rev-vdW-DF2; 425 to 450 and 500 °C in r²SCAN+rVV10; 425 °C in optB88-vdW. That rate is an upper bound, and the pressure can be several powers of ten off, so any etching, onset or end of growth there is unsure."}, {"member": "TaI5", "note": "None up to 923 K in rev-vdW-DF2, r²SCAN+rVV10 and optB88-vdW. Any metal from the precursor by itself grows at this compound face's rates, though it would soon cover the face, so such growth may be false. TaI4 leaves as fast as its vapour pressure in the model allows at 150 °C in rev-vdW-DF2; 125 to 150 °C in r²SCAN+rVV10; 200 to 250 °C in optB88-vdW. That rate is an upper bound, and the pressure can be several powers of ten off, so any etching, onset or end of growth there is unsure. In rev-vdW-DF2 TaI5's dose is over 10,000 times its vapour pressure at 50 °C, so it would probably just condense there. The model doesn't let it, so any growth there may be false.", "RPBE": 748.0}], "agreement": {"margin": 25.0, "all methods but RPBE": {"on_each_member's_sign": {"agree": 2, "disagree": 0}, "on_each_pair's_order": {"agree": 0, "disagree": 0, "too_close_to_tell": 1}}, "all methods": {"on_each_member's_sign": {"agree": 2, "disagree": 0}, "on_each_pair's_order": {"agree": 0, "disagree": 0, "too_close_to_tell": 1}}, "rev-vdW-DF2 against optB88-vdW": {"on_each_member's_sign": {"agree": 2, "disagree": 0}, "on_each_pair's_order": {"agree": 0, "disagree": 0, "too_close_to_tell": 1}, "mean_difference": -12.5, "mean_absolute_difference_as_percent_of_the_mean_size": 2.0, "mean_absolute_difference_in_changes_between_members_as_percent_of_their_mean_size": null}, "r²SCAN+rVV10 against optB88-vdW": {"on_each_member's_sign": {"agree": 2, "disagree": 0}, "on_each_pair's_order": {"agree": 0, "disagree": 0, "too_close_to_tell": 1}, "mean_difference": 262.0, "mean_absolute_difference_as_percent_of_the_mean_size": 41.3, "mean_absolute_difference_in_changes_between_members_as_percent_of_their_mean_size": null}}}, {"quantity": "the lowest temperature at which one dose of the precursor by itself leaves a C atom a nm² in broken ligands, in K", "methods_and_checks": ["Our own mean-field simulations of thermal ALD on one face of the film, every 25 °C from 50 to 650 °C, with rate constants from plane-wave DFT: rev-vdW-DF2's structures and vibrations, and each functional's single points. Doses are 10 Pa of the precursor for 2 s and 100 Pa of each co-reactant for 10 s. optB88-vdW is close kin to rev-vdW-DF2, and RPBE has no dispersion, which can give a molecule a false barrier to landing. The model has only the film's own surface and buries free carbon only where a quantity says so, so it can miss the decomposition that ends a real window. It assumes that by-products never return, so that an uphill cycle can run, that a dose of Si or B limits itself, and that just one layer of a compound film can react in a cycle, and mixes freely. It also assumes that H and a co-reactant's own species don't crowd the precursor's, though in DFT's layers they do. Many windows rest on that, so a note gives rev-vdW-DF2's value with shared crowding where it differs. Each cycle has its own list of steps, whose choice can change a carbon-bearing precursor's growth hundreds of times, and decide whether there is any. A full layer can jam, since a step's products need their whole size in it, which can give a false lack of growth. Growth can be very sensitive to those sizes: making one residue 7% smaller cut one cycle's a hundredfold, and giving fragments that differ only in H their own sizes, in place of one, moved some onsets by over 200 K, in several functionals alike. Growth counts as the film's where it's near its composition, the precursor doesn't go on depositing with its residues, and no one foreign solid stays favoured, with over one atom a nm² of its foreign elements on the face, through all the doses (in unlimited growth, the precursor's) of the last cycle, or of most of the last ones where they swing. One usually is after some dose, so a real film may be impure. Growth doesn't count as self-limited where a longer dose of the precursor, or of a co-reactant with Al or Zn, was found to raise the deposit steeply, to several layers. All four functionals put every checked deposition from a halide, a carbonyl or RuO4 too far uphill, by about half of its enthalpy's mean size, so a lack of growth, or etching, may be false even where they agree. This model missed our pass mark against published processes (70% of each outcome right, and temperatures within 50 K, better than guessing their median and 75% in order). So did an earlier version, whose cases guided its changes. It ran at its own doses, on flat faces, and is fitted to no case, but wasn't built blind to any. Growth counted, self-limited or not, at any temperature that the paper tried, unless one foreign solid stayed favoured. The figures are rev-vdW-DF2's. Its new cases are too few for a pass. Of 6 processes that grew the metal, it grew it in 3, but all of those are just old cases with one more dose. In 6 that grew an oxide or a nitride, it grew no metal, but nothing else either. For 7 precursors, its temperatures of decomposition were a mean 219 K from the published ones (42% of the absolute temperature; +162 K with its sign), or 120 K (23%; +40 K) if their carbon can become graphite, against 85 K for guessing their median. Many of the published ones are only upper bounds, and one is disputed. On the old cases, which are no test of the changes, it grew the metal in 19 of the 24 that did (RPBE in 4, and rev-vdW-DF2 in 2 if every adsorbate crowds every other), and wrongly in 3 of the 11 that didn't. It was off by 78 K (16%; +58 K) in 18 lowest reported temperatures of growth, against 47 K for guessing, and by 267 K (50%; +255 K) in 8 of decomposition, or 126 K (24%; +37 K) with graphite, against 86 K. Temperatures outside 50 to 650 °C count as those ends, and without graphite 9 of the 15 precursors didn't decompose below 650 °C. Most of the processes that grew the metal burn the ligands of Ru, Rh or Ir, and none confirms the model's growth from a chloride, or of a silicide or an aluminide. The model also missed our pass mark on published processes for Co, Cu, Ni, Pt, W and four nitrides, with no silicide or aluminide among them. They were listed beforehand, but the model was then changed after runs on closely related cycles, and a few weren't calculated. In rev-vdW-DF2 it grew the metal in 13 of 15 that did (7 if every adsorbate crowds every other, and 4 in RPBE), though two of those were only a Cu precursor's own decomposition. The count stayed at 13 until more of nitrogen's steps were added, which made it 14, but that came after these results had been seen, so the gain is no test. It grew the metal in just 2 of 12 more that had been set aside as poorer tests. It grew a conducting nitride in 2 of 10 that did, and only from 450 °C. Of 28 that gave an oxide, another nitride or nothing, it wrongly grew the conductor in 11 (4 with that crowding), and nothing in 14. With O₂ or O₃ as the only co-reactant, all 12 processes of Co, Cu, Ni and W really gave oxides, but it gave the metal in 7. It was off by a mean 122 K (23% of the absolute temperature; +89 K with its sign) in 11 lowest reported temperatures of growth, most of all on the nitrides, against 79 K for guessing their median. In 11 temperatures of decomposition, many only bounds and none on Cu or Ni, it was off by 264 K (51%; +264 K), or 135 K (26%; +84 K) with graphite, against 66 K. Those figures count as 650 °C the 2 that didn't grow below that, and the 7 that didn't decompose (1 with graphite)."], "members": [{"member": "Ta((CH3)3CN)(N(CH3)2)3", "note": "None up to 923 K in RPBE. Any metal from the precursor by itself grows at this compound face's rates, though it would soon cover the face, so such growth may be false. The precursor's carbon has no sink in the model's main runs, so any that stays shuts the face, and limits the growth by assumption. A lack of deposition by the precursor alone, or a window's upper end, is therefore no sign that it's stable. In the other limit, if its carbon can also become graphite with no barrier, which may be too easy, the precursor alone first goes on depositing at 350 °C in rev-vdW-DF2. Only bare C atoms and chains become graphite, so any other fragments can jam the face, and delay that by over 100 K. Near or below the simulated amounts of N*, DFT's layers rebuild the face or react, so their saturation is unsure, and a real face may go on reacting.", "rev-vdW-DF2": 748.0, "r²SCAN+rVV10": 723.0, "optB88-vdW": 798.0}, {"member": "Ta(CH3)3Cl2", "note": "None up to 923 K in rev-vdW-DF2, r²SCAN+rVV10 and RPBE. Any metal from the precursor by itself grows at this compound face's rates, though it would soon cover the face, so such growth may be false. The precursor's carbon has no sink in the model's main runs, so any that stays shuts the face, and limits the growth by assumption. A lack of deposition by the precursor alone, or a window's upper end, is therefore no sign that it's stable. In the other limit, if its carbon can also become graphite with no barrier, which may be too easy, the precursor alone first goes on depositing at 350 °C in rev-vdW-DF2. Only bare C atoms and chains become graphite, so any other fragments can jam the face, and delay that by over 100 K."}, {"member": "Ta(CH3O)5", "note": "None up to 923 K in rev-vdW-DF2, r²SCAN+rVV10 and RPBE. The precursor's carbon has no sink in the model's main runs, so any that stays shuts the face, and limits the growth by assumption. A lack of deposition by the precursor alone, or a window's upper end, is therefore no sign that it's stable. In the other limit, if its carbon can also become graphite with no barrier, which may be too easy, the precursor alone still stops up to 650 °C in rev-vdW-DF2. Other residues, or fragments that don't reach bare C, can still shut the face, so that is no sign of stability either. Near or below the simulated amounts of O*, DFT's layers rebuild the face or react, so their saturation is unsure, and a real face may go on reacting.", "optB88-vdW": 548.0}, {"member": "Ta(N(CH3)2)5", "note": "None up to 923 K in rev-vdW-DF2 and RPBE. Any metal from the precursor by itself grows at this compound face's rates, though it would soon cover the face, so such growth may be false. The precursor's carbon has no sink in the model's main runs, so any that stays shuts the face, and limits the growth by assumption. A lack of deposition by the precursor alone, or a window's upper end, is therefore no sign that it's stable. In the other limit, if its carbon can also become graphite with no barrier, which may be too easy, the precursor alone still stops up to 650 °C in rev-vdW-DF2. Other residues, or fragments that don't reach bare C, can still shut the face, so that is no sign of stability either.", "r²SCAN+rVV10": 523.0, "optB88-vdW": 473.0}, {"member": "TaCp(CO)4", "note": "None up to 923 K in RPBE. The precursor's carbon has no sink in the model's main runs, so any that stays shuts the face, and limits the growth by assumption. A lack of deposition by the precursor alone, or a window's upper end, is therefore no sign that it's stable. In the other limit, if its carbon can also become graphite with no barrier, which may be too easy, the precursor alone first goes on depositing at 550 °C in rev-vdW-DF2. Only bare C atoms and chains become graphite, so any other fragments can jam the face, and delay that by over 100 K.", "rev-vdW-DF2": 623.0, "r²SCAN+rVV10": 723.0, "optB88-vdW": 623.0}]}, {"quantity": "the lowest temperature at which the precursor by itself goes on depositing if its carbon can also become graphite with no barrier, in K", "methods_and_checks": ["Our own mean-field simulations of thermal ALD on one face of the film, every 25 °C from 50 to 650 °C, with rate constants from plane-wave DFT: rev-vdW-DF2's structures and vibrations, and each functional's single points. Doses are 10 Pa of the precursor for 2 s and 100 Pa of each co-reactant for 10 s. optB88-vdW is close kin to rev-vdW-DF2, and RPBE has no dispersion, which can give a molecule a false barrier to landing. The model has only the film's own surface and buries free carbon only where a quantity says so, so it can miss the decomposition that ends a real window. It assumes that by-products never return, so that an uphill cycle can run, that a dose of Si or B limits itself, and that just one layer of a compound film can react in a cycle, and mixes freely. It also assumes that H and a co-reactant's own species don't crowd the precursor's, though in DFT's layers they do. Many windows rest on that, so a note gives rev-vdW-DF2's value with shared crowding where it differs. Each cycle has its own list of steps, whose choice can change a carbon-bearing precursor's growth hundreds of times, and decide whether there is any. A full layer can jam, since a step's products need their whole size in it, which can give a false lack of growth. Growth can be very sensitive to those sizes: making one residue 7% smaller cut one cycle's a hundredfold, and giving fragments that differ only in H their own sizes, in place of one, moved some onsets by over 200 K, in several functionals alike. Growth counts as the film's where it's near its composition, the precursor doesn't go on depositing with its residues, and no one foreign solid stays favoured, with over one atom a nm² of its foreign elements on the face, through all the doses (in unlimited growth, the precursor's) of the last cycle, or of most of the last ones where they swing. One usually is after some dose, so a real film may be impure. Growth doesn't count as self-limited where a longer dose of the precursor, or of a co-reactant with Al or Zn, was found to raise the deposit steeply, to several layers. All four functionals put every checked deposition from a halide, a carbonyl or RuO4 too far uphill, by about half of its enthalpy's mean size, so a lack of growth, or etching, may be false even where they agree. This model missed our pass mark against published processes (70% of each outcome right, and temperatures within 50 K, better than guessing their median and 75% in order). So did an earlier version, whose cases guided its changes. It ran at its own doses, on flat faces, and is fitted to no case, but wasn't built blind to any. Growth counted, self-limited or not, at any temperature that the paper tried, unless one foreign solid stayed favoured. The figures are rev-vdW-DF2's. Its new cases are too few for a pass. Of 6 processes that grew the metal, it grew it in 3, but all of those are just old cases with one more dose. In 6 that grew an oxide or a nitride, it grew no metal, but nothing else either. For 7 precursors, its temperatures of decomposition were a mean 219 K from the published ones (42% of the absolute temperature; +162 K with its sign), or 120 K (23%; +40 K) if their carbon can become graphite, against 85 K for guessing their median. Many of the published ones are only upper bounds, and one is disputed. On the old cases, which are no test of the changes, it grew the metal in 19 of the 24 that did (RPBE in 4, and rev-vdW-DF2 in 2 if every adsorbate crowds every other), and wrongly in 3 of the 11 that didn't. It was off by 78 K (16%; +58 K) in 18 lowest reported temperatures of growth, against 47 K for guessing, and by 267 K (50%; +255 K) in 8 of decomposition, or 126 K (24%; +37 K) with graphite, against 86 K. Temperatures outside 50 to 650 °C count as those ends, and without graphite 9 of the 15 precursors didn't decompose below 650 °C. Most of the processes that grew the metal burn the ligands of Ru, Rh or Ir, and none confirms the model's growth from a chloride, or of a silicide or an aluminide. The model also missed our pass mark on published processes for Co, Cu, Ni, Pt, W and four nitrides, with no silicide or aluminide among them. They were listed beforehand, but the model was then changed after runs on closely related cycles, and a few weren't calculated. In rev-vdW-DF2 it grew the metal in 13 of 15 that did (7 if every adsorbate crowds every other, and 4 in RPBE), though two of those were only a Cu precursor's own decomposition. The count stayed at 13 until more of nitrogen's steps were added, which made it 14, but that came after these results had been seen, so the gain is no test. It grew the metal in just 2 of 12 more that had been set aside as poorer tests. It grew a conducting nitride in 2 of 10 that did, and only from 450 °C. Of 28 that gave an oxide, another nitride or nothing, it wrongly grew the conductor in 11 (4 with that crowding), and nothing in 14. With O₂ or O₃ as the only co-reactant, all 12 processes of Co, Cu, Ni and W really gave oxides, but it gave the metal in 7. It was off by a mean 122 K (23% of the absolute temperature; +89 K with its sign) in 11 lowest reported temperatures of growth, most of all on the nitrides, against 79 K for guessing their median. In 11 temperatures of decomposition, many only bounds and none on Cu or Ni, it was off by 264 K (51%; +264 K), or 135 K (26%; +84 K) with graphite, against 66 K. Those figures count as 650 °C the 2 that didn't grow below that, and the 7 that didn't decompose (1 with graphite)."], "members": [{"member": "Ta((CH3)3CN)(N(CH3)2)3", "note": "No temperature can be given in RPBE. Any metal from the precursor by itself grows at this compound face's rates, though it would soon cover the face, so such growth may be false. The precursor's carbon has no sink in the model's main runs, so any that stays shuts the face, and limits the growth by assumption. A lack of deposition by the precursor alone, or a window's upper end, is therefore no sign that it's stable. In the other limit, if its carbon can also become graphite with no barrier, which may be too easy, the precursor alone first goes on depositing at 350 °C in rev-vdW-DF2. Only bare C atoms and chains become graphite, so any other fragments can jam the face, and delay that by over 100 K. Near or below the simulated amounts of N*, DFT's layers rebuild the face or react, so their saturation is unsure, and a real face may go on reacting.", "rev-vdW-DF2": 623.0, "r²SCAN+rVV10": 648.0, "optB88-vdW": 648.0}, {"member": "Ta(CH3)3Cl2", "note": "No temperature can be given in RPBE. Any metal from the precursor by itself grows at this compound face's rates, though it would soon cover the face, so such growth may be false. The precursor's carbon has no sink in the model's main runs, so any that stays shuts the face, and limits the growth by assumption. A lack of deposition by the precursor alone, or a window's upper end, is therefore no sign that it's stable. In the other limit, if its carbon can also become graphite with no barrier, which may be too easy, the precursor alone first goes on depositing at 350 °C in rev-vdW-DF2. Only bare C atoms and chains become graphite, so any other fragments can jam the face, and delay that by over 100 K.", "rev-vdW-DF2": 623.0, "r²SCAN+rVV10": 873.0, "optB88-vdW": 623.0}, {"member": "Ta(CH3O)5", "note": "No temperature can be given in rev-vdW-DF2, r²SCAN+rVV10, optB88-vdW and RPBE. The precursor's carbon has no sink in the model's main runs, so any that stays shuts the face, and limits the growth by assumption. A lack of deposition by the precursor alone, or a window's upper end, is therefore no sign that it's stable. In the other limit, if its carbon can also become graphite with no barrier, which may be too easy, the precursor alone still stops up to 650 °C in rev-vdW-DF2. Other residues, or fragments that don't reach bare C, can still shut the face, so that is no sign of stability either. Near or below the simulated amounts of O*, DFT's layers rebuild the face or react, so their saturation is unsure, and a real face may go on reacting."}, {"member": "Ta(N(CH3)2)5", "note": "No temperature can be given in rev-vdW-DF2, r²SCAN+rVV10 and RPBE. Any metal from the precursor by itself grows at this compound face's rates, though it would soon cover the face, so such growth may be false. The precursor's carbon has no sink in the model's main runs, so any that stays shuts the face, and limits the growth by assumption. A lack of deposition by the precursor alone, or a window's upper end, is therefore no sign that it's stable. In the other limit, if its carbon can also become graphite with no barrier, which may be too easy, the precursor alone still stops up to 650 °C in rev-vdW-DF2. Other residues, or fragments that don't reach bare C, can still shut the face, so that is no sign of stability either.", "optB88-vdW": 748.0}, {"member": "TaCp(CO)4", "note": "No temperature can be given in r²SCAN+rVV10 and RPBE. With shared crowding, 848 K. The precursor's carbon has no sink in the model's main runs, so any that stays shuts the face, and limits the growth by assumption. A lack of deposition by the precursor alone, or a window's upper end, is therefore no sign that it's stable. In the other limit, if its carbon can also become graphite with no barrier, which may be too easy, the precursor alone first goes on depositing at 550 °C in rev-vdW-DF2. Only bare C atoms and chains become graphite, so any other fragments can jam the face, and delay that by over 100 K.", "rev-vdW-DF2": 823.0, "optB88-vdW": 798.0}], "agreement": {"margin": 25.0, "all methods": {"on_each_member's_sign": {"agree": 3, "disagree": 0}, "on_each_pair's_order": {"agree": 2, "disagree": 0, "too_close_to_tell": 1}}, "rev-vdW-DF2 against optB88-vdW": {"on_each_member's_sign": {"agree": 3, "disagree": 0}, "on_each_pair's_order": {"agree": 2, "disagree": 0, "too_close_to_tell": 1}, "mean_difference": 0.0, "mean_absolute_difference_as_percent_of_the_mean_size": 2.4, "mean_absolute_difference_in_changes_between_members_as_percent_of_their_mean_size": 28.6}, "r²SCAN+rVV10 against optB88-vdW": {"on_each_member's_sign": {"agree": 2, "disagree": 0}, "on_each_pair's_order": {"agree": 0, "disagree": 0, "too_close_to_tell": 1}, "mean_difference": 125.0, "mean_absolute_difference_as_percent_of_the_mean_size": 19.7, "mean_absolute_difference_in_changes_between_members_as_percent_of_their_mean_size": null}}}, {"quantity": "the width of the film's window of self-limited growth up to 400 °C, in K (25 for each temperature in it)", "methods_and_checks": ["Our own mean-field simulations of thermal ALD on one face of the film, every 25 °C from 50 to 650 °C, with rate constants from plane-wave DFT: rev-vdW-DF2's structures and vibrations, and each functional's single points. Doses are 10 Pa of the precursor for 2 s and 100 Pa of each co-reactant for 10 s. optB88-vdW is close kin to rev-vdW-DF2, and RPBE has no dispersion, which can give a molecule a false barrier to landing. The model has only the film's own surface and buries free carbon only where a quantity says so, so it can miss the decomposition that ends a real window. It assumes that by-products never return, so that an uphill cycle can run, that a dose of Si or B limits itself, and that just one layer of a compound film can react in a cycle, and mixes freely. It also assumes that H and a co-reactant's own species don't crowd the precursor's, though in DFT's layers they do. Many windows rest on that, so a note gives rev-vdW-DF2's value with shared crowding where it differs. Each cycle has its own list of steps, whose choice can change a carbon-bearing precursor's growth hundreds of times, and decide whether there is any. A full layer can jam, since a step's products need their whole size in it, which can give a false lack of growth. Growth can be very sensitive to those sizes: making one residue 7% smaller cut one cycle's a hundredfold, and giving fragments that differ only in H their own sizes, in place of one, moved some onsets by over 200 K, in several functionals alike. Growth counts as the film's where it's near its composition, the precursor doesn't go on depositing with its residues, and no one foreign solid stays favoured, with over one atom a nm² of its foreign elements on the face, through all the doses (in unlimited growth, the precursor's) of the last cycle, or of most of the last ones where they swing. One usually is after some dose, so a real film may be impure. Growth doesn't count as self-limited where a longer dose of the precursor, or of a co-reactant with Al or Zn, was found to raise the deposit steeply, to several layers. All four functionals put every checked deposition from a halide, a carbonyl or RuO4 too far uphill, by about half of its enthalpy's mean size, so a lack of growth, or etching, may be false even where they agree. This model missed our pass mark against published processes (70% of each outcome right, and temperatures within 50 K, better than guessing their median and 75% in order). So did an earlier version, whose cases guided its changes. It ran at its own doses, on flat faces, and is fitted to no case, but wasn't built blind to any. Growth counted, self-limited or not, at any temperature that the paper tried, unless one foreign solid stayed favoured. The figures are rev-vdW-DF2's. Its new cases are too few for a pass. Of 6 processes that grew the metal, it grew it in 3, but all of those are just old cases with one more dose. In 6 that grew an oxide or a nitride, it grew no metal, but nothing else either. For 7 precursors, its temperatures of decomposition were a mean 219 K from the published ones (42% of the absolute temperature; +162 K with its sign), or 120 K (23%; +40 K) if their carbon can become graphite, against 85 K for guessing their median. Many of the published ones are only upper bounds, and one is disputed. On the old cases, which are no test of the changes, it grew the metal in 19 of the 24 that did (RPBE in 4, and rev-vdW-DF2 in 2 if every adsorbate crowds every other), and wrongly in 3 of the 11 that didn't. It was off by 78 K (16%; +58 K) in 18 lowest reported temperatures of growth, against 47 K for guessing, and by 267 K (50%; +255 K) in 8 of decomposition, or 126 K (24%; +37 K) with graphite, against 86 K. Temperatures outside 50 to 650 °C count as those ends, and without graphite 9 of the 15 precursors didn't decompose below 650 °C. Most of the processes that grew the metal burn the ligands of Ru, Rh or Ir, and none confirms the model's growth from a chloride, or of a silicide or an aluminide. The model also missed our pass mark on published processes for Co, Cu, Ni, Pt, W and four nitrides, with no silicide or aluminide among them. They were listed beforehand, but the model was then changed after runs on closely related cycles, and a few weren't calculated. In rev-vdW-DF2 it grew the metal in 13 of 15 that did (7 if every adsorbate crowds every other, and 4 in RPBE), though two of those were only a Cu precursor's own decomposition. The count stayed at 13 until more of nitrogen's steps were added, which made it 14, but that came after these results had been seen, so the gain is no test. It grew the metal in just 2 of 12 more that had been set aside as poorer tests. It grew a conducting nitride in 2 of 10 that did, and only from 450 °C. Of 28 that gave an oxide, another nitride or nothing, it wrongly grew the conductor in 11 (4 with that crowding), and nothing in 14. With O₂ or O₃ as the only co-reactant, all 12 processes of Co, Cu, Ni and W really gave oxides, but it gave the metal in 7. It was off by a mean 122 K (23% of the absolute temperature; +89 K with its sign) in 11 lowest reported temperatures of growth, most of all on the nitrides, against 79 K for guessing their median. In 11 temperatures of decomposition, many only bounds and none on Cu or Ni, it was off by 264 K (51%; +264 K), or 135 K (26%; +84 K) with graphite, against 66 K. Those figures count as 650 °C the 2 that didn't grow below that, and the 7 that didn't decompose (1 with graphite)."], "members": [{"member": "Ta((CH3)3CN)(N(CH3)2)3", "note": "Any metal from the precursor by itself grows at this compound face's rates, though it would soon cover the face, so such growth may be false. The precursor's carbon has no sink in the model's main runs, so any that stays shuts the face, and limits the growth by assumption. A lack of deposition by the precursor alone, or a window's upper end, is therefore no sign that it's stable. In the other limit, if its carbon can also become graphite with no barrier, which may be too easy, the precursor alone first goes on depositing at 350 °C in rev-vdW-DF2. Only bare C atoms and chains become graphite, so any other fragments can jam the face, and delay that by over 100 K. Near or below the simulated amounts of N*, DFT's layers rebuild the face or react, so their saturation is unsure, and a real face may go on reacting.", "rev-vdW-DF2": 0.0, "r²SCAN+rVV10": 0.0, "optB88-vdW": 0.0, "RPBE": 0.0}, {"member": "Ta(CH3)3Cl2", "note": "Any metal from the precursor by itself grows at this compound face's rates, though it would soon cover the face, so such growth may be false. The precursor's carbon has no sink in the model's main runs, so any that stays shuts the face, and limits the growth by assumption. A lack of deposition by the precursor alone, or a window's upper end, is therefore no sign that it's stable. In the other limit, if its carbon can also become graphite with no barrier, which may be too easy, the precursor alone first goes on depositing at 350 °C in rev-vdW-DF2. Only bare C atoms and chains become graphite, so any other fragments can jam the face, and delay that by over 100 K. In rev-vdW-DF2 at 275 to 400 °C a dose converts or removes nearly all of the main solid in the one layer within reach, so with a deeper reach it might go on.", "rev-vdW-DF2": 0.0, "r²SCAN+rVV10": 0.0, "optB88-vdW": 0.0, "RPBE": 0.0}, {"member": "Ta(CH3O)5", "note": "The precursor's carbon has no sink in the model's main runs, so any that stays shuts the face, and limits the growth by assumption. A lack of deposition by the precursor alone, or a window's upper end, is therefore no sign that it's stable. In the other limit, if its carbon can also become graphite with no barrier, which may be too easy, the precursor alone still stops up to 650 °C in rev-vdW-DF2. Other residues, or fragments that don't reach bare C, can still shut the face, so that is no sign of stability either. Near or below the simulated amounts of O*, DFT's layers rebuild the face or react, so their saturation is unsure, and a real face may go on reacting.", "rev-vdW-DF2": 0.0, "r²SCAN+rVV10": 0.0, "optB88-vdW": 0.0, "RPBE": 0.0}, {"member": "Ta(N(CH3)2)5", "note": "Any metal from the precursor by itself grows at this compound face's rates, though it would soon cover the face, so such growth may be false. The precursor's carbon has no sink in the model's main runs, so any that stays shuts the face, and limits the growth by assumption. A lack of deposition by the precursor alone, or a window's upper end, is therefore no sign that it's stable. In the other limit, if its carbon can also become graphite with no barrier, which may be too easy, the precursor alone still stops up to 650 °C in rev-vdW-DF2. Other residues, or fragments that don't reach bare C, can still shut the face, so that is no sign of stability either.", "rev-vdW-DF2": 0.0, "r²SCAN+rVV10": 0.0, "optB88-vdW": 0.0, "RPBE": 0.0}, {"member": "TaBr5", "note": "TaBr4 leaves as fast as its vapour pressure in the model allows at 125 to 200 °C in rev-vdW-DF2; 125 to 175 °C in r²SCAN+rVV10; 175 to 250 °C in optB88-vdW. That rate is an upper bound, and the pressure can be several powers of ten off, so any etching, onset or end of growth there is unsure. In rev-vdW-DF2 at 200 to 400 °C a dose converts or removes nearly all of the main solid in the one layer within reach, so with a deeper reach it might go on. Near or below the simulated amounts of Br*, DFT's layers rebuild the face or react, so their saturation is unsure, and a real face may go on reacting.", "rev-vdW-DF2": 0.0, "r²SCAN+rVV10": 0.0, "optB88-vdW": 0.0, "RPBE": 0.0}, {"member": "TaCl5", "note": "TaCl4 leaves as fast as its vapour pressure in the model allows at 125 °C in rev-vdW-DF2; 125 to 150 °C in r²SCAN+rVV10; 150 to 225 °C in optB88-vdW. That rate is an upper bound, and the pressure can be several powers of ten off, so any etching, onset or end of growth there is unsure. In rev-vdW-DF2 at 200 to 400 °C a dose converts or removes nearly all of the main solid in the one layer within reach, so with a deeper reach it might go on. Near or below the simulated amounts of Cl*, DFT's layers rebuild the face or react, so their saturation is unsure, and a real face may go on reacting.", "rev-vdW-DF2": 0.0, "r²SCAN+rVV10": 0.0, "optB88-vdW": 0.0, "RPBE": 0.0}, {"member": "TaCp(CO)4", "note": "The precursor's carbon has no sink in the model's main runs, so any that stays shuts the face, and limits the growth by assumption. A lack of deposition by the precursor alone, or a window's upper end, is therefore no sign that it's stable. In the other limit, if its carbon can also become graphite with no barrier, which may be too easy, the precursor alone first goes on depositing at 550 °C in rev-vdW-DF2. Only bare C atoms and chains become graphite, so any other fragments can jam the face, and delay that by over 100 K.", "rev-vdW-DF2": 0.0, "r²SCAN+rVV10": 0.0, "optB88-vdW": 0.0, "RPBE": 0.0}, {"member": "TaF5", "note": "AlF or AlF3 or TaF4 leaves as fast as its vapour pressure in the model allows at 275 to 475 °C in rev-vdW-DF2; 300 and 425 to 625 °C in r²SCAN+rVV10; 250 to 375 and 425 to 525 °C in optB88-vdW. That rate is an upper bound, and the pressure can be several powers of ten off, so any etching, onset or end of growth there is unsure. At 275 to 300 °C in rev-vdW-DF2; 275 to 300 °C in optB88-vdW the cycles don't settle, but swing, and their mean is given. Such swings need the model's uniform layer, and may not be real. Whether the film grows up to 400 °C in rev-vdW-DF2 is reversed if a metal atom can join or leave the film with one halogen, as at a kink. In rev-vdW-DF2 at 350 to 400 °C a dose converts or removes nearly all of the main solid in the one layer within reach, so with a deeper reach it might go on.", "rev-vdW-DF2": 0.0, "r²SCAN+rVV10": 0.0, "optB88-vdW": 0.0, "RPBE": 0.0}, {"member": "TaI5", "note": "Any metal from the precursor by itself grows at this compound face's rates, though it would soon cover the face, so such growth may be false. AlI or TaI4 leaves as fast as its vapour pressure in the model allows at 150 to 225 °C in rev-vdW-DF2; 125 to 200 °C in r²SCAN+rVV10; 200 to 275 °C in optB88-vdW. That rate is an upper bound, and the pressure can be several powers of ten off, so any etching, onset or end of growth there is unsure. In rev-vdW-DF2 TaI5's dose is over 10,000 times its vapour pressure at 50 °C, so it would probably just condense there. The model doesn't let it, so any growth there may be false. Whether the film grows up to 400 °C in rev-vdW-DF2 is reversed if a metal atom can join or leave the film with one halogen, as at a kink. In rev-vdW-DF2 at 225 to 400 °C a dose converts or removes nearly all of the main solid in the one layer within reach, so with a deeper reach it might go on.", "rev-vdW-DF2": 0.0, "r²SCAN+rVV10": 0.0, "optB88-vdW": 0.0, "RPBE": 0.0}], "agreement": {"margin": 25.0, "all methods but RPBE": {"on_each_member's_sign": {"agree": 0, "disagree": 0, "too_close_to_tell": 9}, "on_each_pair's_order": {"agree": 0, "disagree": 0, "too_close_to_tell": 36}}, "all methods": {"on_each_member's_sign": {"agree": 0, "disagree": 0, "too_close_to_tell": 9}, "on_each_pair's_order": {"agree": 0, "disagree": 0, "too_close_to_tell": 36}}, "r²SCAN+rVV10 against rev-vdW-DF2": {"on_each_member's_sign": {"agree": 0, "disagree": 0, "too_close_to_tell": 9}, "on_each_pair's_order": {"agree": 0, "disagree": 0, "too_close_to_tell": 36}, "mean_difference": 0.0, "mean_absolute_difference_as_percent_of_the_mean_size": null, "mean_absolute_difference_in_changes_between_members_as_percent_of_their_mean_size": null}, "optB88-vdW against rev-vdW-DF2": {"on_each_member's_sign": {"agree": 0, "disagree": 0, "too_close_to_tell": 9}, "on_each_pair's_order": {"agree": 0, "disagree": 0, "too_close_to_tell": 36}, "mean_difference": 0.0, "mean_absolute_difference_as_percent_of_the_mean_size": null, "mean_absolute_difference_in_changes_between_members_as_percent_of_their_mean_size": null}, "RPBE against rev-vdW-DF2": {"on_each_member's_sign": {"agree": 0, "disagree": 0, "too_close_to_tell": 9}, "on_each_pair's_order": {"agree": 0, "disagree": 0, "too_close_to_tell": 36}, "mean_difference": 0.0, "mean_absolute_difference_as_percent_of_the_mean_size": null, "mean_absolute_difference_in_changes_between_members_as_percent_of_their_mean_size": null}}}]}